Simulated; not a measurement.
{"reaction": "Sn(CH3)4 + SiH2Cl2 → Sn(CH3)3Cl + SiH2ClCH3", "what": "Exchange of ligands in the gas: CH3 on Sn changes places with Cl on the Si of SiH2Cl2.", "about": "One reaction of two uncharged molecules in the gas. The first is a precursor for atomic layer or chemical vapour deposition, a fragment of one or the product of its earlier exchanges, and the other a co-reactant, etchant, by-product or radical that it may meet. Such reactions run where doses overlap, and are only analogues of those on a surface. The reaction was listed by rule, so the same pair may react faster in another way, and its molecules may never have been made. Each is taken as a monomer, though some, such as BH3 and many of Al's, dimerise. Formulas show which atoms are joined, and no multiple bonds.", "method": {"program": "PySCF 2.15.1, in Gaussian basis sets with density fitting. Elements beyond Kr have scalar-relativistic core potentials, and lighter ones no relativity.", "search": "The learned potential OrbMol-v2 searched each molecule's shapes, conformers and spins. It sought the path from random guesses with the bonds half made, and by drawing the free molecules together, and followed each saddle down on both sides. Isomers of one complex are taken to interconvert freely.", "structures": "The lowest few forms of each molecule and the lowest path's saddles were relaxed in ωB97X-D3(BJ), in def2-TZVP with def2-SVP on C and H. So were that path's intermediates, and the reactants' complex and the deepest one where the potential binds them by over 34 kJ/mol, in one whole spin. That functional also gave the harmonic vibrations (by finite differences), the dipoles, the Mayer bond orders and the Hirshfeld charges, whose free atoms are spherical, spin-restricted Hartree–Fock ones.", "energies": "Single points on those structures in def2-TZVPD, with no counterpoise correction. ωB97M-V is the main method, and each molecule has the spin that is lowest in it. Open shells are unrestricted, and so is a singlet saddle, pair's complex or molecule with a partly filled d shell, where ωB97X-D3(BJ) finds that lower. Those states were tested for stability only in that functional, from which the others start. The d⁰ molecules of Cr, Ru and Os were tested too, unless a doubt says otherwise, but are taken as open shells only where all four functionals prefer that by 8 kJ/mol or more, since exact exchange favours it. Other singlet molecules are restricted and untested. r²SCAN has no exact exchange, and usually puts barriers too low. Spin–orbit coupling is left out, but for the levels of free O, OH and halogen atoms, which are from separate first-order PBE0 runs in our DFT code.", "CCSD(T)": "On restricted Hartree–Fock orbitals with a frozen core, in def2-TZVPP, plus MP2's change on going to def2-QZVPP. It isn't extrapolated to a complete basis. Transition metals' outer s and p shells, and the d shells of Ga to Br and In to I, are correlated in these valence bases with no counterpoise correction, which overbinds their saddles and complexes (by up to 26 kJ/mol, or 39%, in a few tests in MP2).", "thermal_terms": "Ideal gases at 1 bar, of rigid rotors with unscaled harmonic vibrations, each in one conformer. The entropy of modes under about 100 cm⁻¹ is damped by Grimme's formula. All the methods share these terms.", "rates": "Transition-state theory from the free reactants over each saddle, with Eckart's tunnelling. That is in series with their meeting, as hard spheres 5 Å across, and with the products' parting, by detailed balance with such a meeting (or for a single product, with its falling apart at kT/h). They're forward rates, in the limit of high pressure, with any complex in a steady state. An error of 10 kJ/mol changes one eightfold at 300 °C. The shared entropies' error can be tenfold too, and isn't in the spread."}, "known_errors": ["Against measurements on small molecules, ωB97M-V missed three of our five marks. Its reaction enthalpies are off by 7 kJ/mol on average (8%) in 27 cases with no transition metal, which passed, and by 20 (24%) in 14 with one, which missed. Its 16 rates of abstraction are off threefold on average, which passed. Its 12 other rates are off twentyfold, and their changes between like cases by 106%, which missed. The worst are its only two of transition metals: Ti(NMe2)4 with NH3 is ten million times too slow, for no known reason, and Fe(CO)4 with H2, which changes spin, 20,000 times too fast. Its 20 activation energies are off by 7 kJ/mol (42%), which missed. In that order CCSD(T), which lacks that Ti case, is off by 6%, 16%, elevenfold, eightfold and 21%. Four more cases have no calculated rate. Nearly all the rates are of silanes and germanes, and none is of Mo, W, Ru, Rh or Ir, nor of an exchange between centres, a silylation, an addition to an oxo or a transfer of O.", "In 47 random cases with a rate, most of them small, a separate search from other random starts gave one over ten times higher in 1 (2%), by 300,000 times, and over ten times lower in 2.", "DFT refines only the potential's lowest saddle for a stage, unless that fails. "], "molecules": {"Sn(CH3)4": {"spin": "singlet", "reacting_bonds": ["Sn–C 2.14 Å, order 1.02"], "charges_e": ["Sn +0.52"], "dipole_D": 0.0, "symmetry_number": 12}, "SiH2Cl2": {"spin": "singlet", "reacting_bonds": ["Si–Cl 2.04 Å, order 1.18"], "charges_e": ["Si +0.35"], "dipole_D": 1.23, "symmetry_number": 2}, "Sn(CH3)3Cl": {"spin": "singlet", "reacting_bonds": ["Sn–Cl 2.35 Å, order 0.91"], "charges_e": ["Sn +0.54"], "dipole_D": 3.43, "symmetry_number": 3}, "SiH2ClCH3": {"spin": "singlet", "reacting_bonds": ["Si–C 1.86 Å, order 1.13"], "charges_e": ["Si +0.35"], "dipole_D": 1.95, "symmetry_number": 1}}, "reaction_enthalpy_at_298_K_kJ_mol": {"ωB97M-V": -42.7, "PW6B95-D3(BJ)": -44.8, "PBE0-D3(BJ)": -44.7, "r²SCAN-D4": -45.9, "CCSD(T)": -38.2, "range": "7.7 kJ/mol, 18% of their mean size", "signs": "agree"}, "of_which_zero_point_kJ_mol": 1.3, "reaction_entropy_at_298_K_J_mol_K": 14.3, "ωB97M-V_reaction_free_energy_at_1_bar_kJ_mol": {"100 °C": -48.0, "200 °C": -49.5, "300 °C": -50.9, "400 °C": -52.3}, "paths": [{"whole_spin": "singlet", "tries": 128, "path": "The lowest found. A lower one may exist.", "stages": [{"saddle_between": "the reactants' complex and the products' complex, by descents on the potential, whose saddle is like this one", "imaginary_mode_cm-1": "27i", "enthalpy_over_the_free_reactants_at_298_K_kJ_mol": {"ωB97M-V": 144.0, "PW6B95-D3(BJ)": 134.2, "PBE0-D3(BJ)": 136.3, "r²SCAN-D4": 141.3, "CCSD(T)": 155.4, "range": "21.2 kJ/mol, 15% of their mean size", "signs": "agree"}, "of_which_zero_point_kJ_mol": 9.5, "entropy_at_298_K_J_mol_K": -183.8, "parting": ["Sn–C 2.34 Å, order 0.50", "Si–Cl 2.24 Å, order 0.85"], "forming": ["Sn–Cl 3.42 Å, order 0.09", "Si–C 2.05 Å, order 0.74"], "other_bonds_between_the_two": ["Sn–Si 3.02 Å, order 0.14"], "charge_on_the_first_reactants_atoms_e": 0.4, "structure_Å": "Sn 0.00 0.00 0.00; C -0.84 1.16 -1.56; H -1.26 0.48 -2.32; H -0.06 1.79 -2.02; H -1.64 1.81 -1.18; C -2.02 -1.03 0.59; H -2.75 -1.82 0.85; H -2.56 -0.45 -0.16; H -1.91 -0.53 1.56; C 0.27 1.06 1.81; H 0.41 0.34 2.63; H 1.16 1.69 1.74; H -0.60 1.69 2.03; C 1.73 -1.05 -0.62; H 1.55 -1.57 -1.57; H 2.51 -0.28 -0.76; H 2.04 -1.76 0.15; Cl -0.17 -2.65 2.15; Si -1.11 -2.81 0.12; H -2.00 -3.92 0.50; H 0.21 -3.11 -0.45; Cl -1.94 -2.52 -1.90"}]}], "rates": {"°C": [100, 200, 300, 400], "log10_rate_constant_cm3_per_molecule_and_s": {"ωB97M-V": [-36.2, -31.7, -28.7, -26.6], "PW6B95-D3(BJ)": [-34.8, -30.6, -27.8, -25.8], "PBE0-D3(BJ)": [-35.1, -30.8, -28.0, -26.0], "r²SCAN-D4": [-35.8, -31.4, -28.5, -26.4], "CCSD(T)": [-37.7, -32.9, -29.8, -27.5], "range": [2.9, 2.3, 2.0, 1.7]}, "ωB97M-V_log10_chance_per_collision": [-26.6, -22.2, -19.2, -17.2], "ωB97M-V_limited_at_300_°C_by": "a saddle", "ωB97M-V_tunnelling_factor_at_the_highest_saddle": [1.0, 1.0, 1.0, 1.0]}, "doubts": ["Some of these results are doubtful; see the notes after them."], "notes_on_the_results": {"doubts": ["On the potential the singlet saddle's descent towards the reactants stops in a strained form, about 135 kJ/mol over them. The way between the two wasn't sought, so the barrier may be higher."]}, "run_times": ["search over shapes, conformers and spins, with the learned potential OrbMol-v2, 4 runs (5 to 17 atoms): 13 to 50 s each on 4 vCPUs (AMD EPYC, Intel Xeon).", "ωB97X-D3(BJ) relaxations and vibrations, and single points in four functionals, in PySCF, 2 runs (14 to 17 atoms): 304 to 384 s each on 8 vCPUs (AMD EPYC, Intel Xeon).", "ωB97X-D3(BJ) relaxations and vibrations, and single points in four functionals, in PySCF, 2 runs (5 to 8 atoms): 65 to 66 s each on 4 vCPUs (AMD EPYC).", "search for a reaction's path, with the learned potential OrbMol-v2, 2 runs (22 atoms): 453 to 698 s each on 16 vCPUs (AMD EPYC, Intel Xeon).", "ωB97X-D3(BJ) saddle search and vibrations, and single points in four functionals, in PySCF (22 atoms): 1,684 s on 8 vCPUs (Intel Xeon).", "CCSD(T) in a triple-zeta basis, and MP2 in that and a quadruple-zeta one, in PySCF (22 atoms): 11,324 s on 32 vCPUs (AMD EPYC).", "CCSD(T) in a triple-zeta basis, and MP2 in that and a quadruple-zeta one, in PySCF, 2 runs (14 to 17 atoms): 657 to 1,463 s each on 16 vCPUs (AMD EPYC).", "CCSD(T) in a triple-zeta basis, and MP2 in that and a quadruple-zeta one, in PySCF, 2 runs (5 to 8 atoms): 63 to 145 s each on 4 vCPUs (AMD EPYC)."]}